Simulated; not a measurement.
{"material": "P-1 In₄Sn₃O₁₂(01-1) on Fm-3m HfO₂(111)", "family": "junctions of semiconductors and insulators", "design": {"substrate": "HfO2 Fm-3m", "film": "In4Sn3O12", "fit": 1}, "method": "One abrupt interface between two stoichiometric slabs in vacuum, at 0 K, with the film strained to the substrate. Indices are on the axes of each space group's standard setting. Each crystal was relaxed beforehand in r²SCAN+rVV10 in VASP. The learned potential PET-MAD ranked its faces and endings, and with D3 chose the arrangement, and but for magnetic metals and some other magnets set the film's thinning and inner displacements and each slab's far face, which DFT holds as they are. r²SCAN+rVV10 in our DFT code (PAW, 480 eV, dipole correction) relaxed up to 6 Å on each side of the interface, and the same atoms of each slab alone, for up to three pairs of endings. The values are those of the pair with the highest work of separation less the cost of its two cuts, which is the potential's less what the bare slabs gain in DFT. Band edges are those of the unstrained bulk crystals in HSE06, plus any spin–orbit shift from r²SCAN in VASP, lined up by the atoms' potentials in each slab's middle, and followed to the interface along any field there.", "check_against_measurements": {"summary": "The valence offsets were compared with published measurements on 103 pairs, whatever face was measured, and the conduction offsets on 40, many of them derived from measured gaps. They were 0.91 and 0.93 eV off (root mean square). Half of the valence offsets were within 0.38 eV, but 19 missed by over 1 eV, and the worst by 3.9 eV. Sorted afterwards, those with a face that is said to be made neutral by a partly filled plane, or with a warning of a field, did no better than predicting no change, and those with a gap of over 6 eV were about 1.2 eV off. The work and the dipole are unchecked. About a fifth of the library was added after this comparison: most of its magnets, ordered alloys and semimetals, every crystal of over 24 atoms, and those with Pr, Nd or a noble gas.", "properties": {"valence offset": {"bar": "missed, with a mean error in a change of 0.92 eV, against a bar of 0.35 and 1.76 for predicting no change", "least_change_taken_as_resolved": "0.95 eV"}, "conduction offset": {"bar": "missed, with a mean error in a change of 0.70 eV, against a bar of 0.35 and 1.42 for predicting no change", "least_change_taken_as_resolved": "0.95 eV"}}}, "known_limit": "Our DFT code often warns that a k-mesh, which is shifted off Γ, lacks the crystal's symmetry. For 107 bulk crystals with that warning, the HSE06 gaps were within 0.1 eV of VASP's. Its effect on the slabs is untested.", "warnings": ["Only those faces of In₄Sn₃O₁₂ that have small cells were tried, so it may have one of lower energy.", "In₄Sn₃O₁₂ is an ordered cell, which stands for a crystal whose mixed atoms are usually disordered.", "Nothing tests how far the two crystals would react in time, or whether this interface could be grown. Other faces, endings or oxygen contents can give very different values."], "substrate": {"formula": "HfO2", "space_group": "Fm-3m", "lattice_lengths_A": [5.038, 5.038, 5.038], "face": "(111)", "cells_in_the_ending": 1, "outer_planes_before_relaxing": "O, Hf at 0.7 Å, O at 1.5 Å, O at 2.9 Å", "on_the_relaxed_bare_face": "each element's outermost atom lies at a depth of 0.0 Å for O and 0.8 Å for Hf", "hse06_gap_eV": 5.43, "r2scan_rvv10_gap_without_spin_orbit_coupling_eV": 4.29, "spin_orbit_coupling_included": true, "bare_ionisation_energy_eV": 7.87, "bare_electron_affinity_eV": 2.43}, "film": {"formula": "In4Sn3O12", "space_group": "P-1", "lattice_lengths_A": [6.178, 6.266, 12.492], "face": "(01-1)", "cells_in_the_ending": 1, "outer_planes_before_relaxing": "O₄, O₂ at 0.6 Å, InSn₃ at 0.9 Å, In₃O at 1.2 Å", "on_the_relaxed_bare_face": "each element's outermost atom lies at a depth of 0.0 Å for O, 0.8 Å for In and 1.0 Å for Sn", "note": "The lattice lengths are the unstrained crystal's, and the bare levels the strained film's.", "hse06_gap_eV": 2.78, "r2scan_rvv10_gap_without_spin_orbit_coupling_eV": 1.78, "spin_orbit_coupling_included": true, "bare_ionisation_energy_eV": 8.23, "bare_electron_affinity_eV": 5.45}, "fit": "1 cell of In₄Sn₃O₁₂(01-1) on 7 of HfO₂(111), with [100] along [1-21], in 76.9 Å² and 299 atoms; the film is strained by −0.1% and −1.5% in the plane and +1.0% along its normal", "values": {"valence_offset_eV": -0.56, "conduction_offset_eV": -3.21, "work_of_separation_J_per_m2": 2.34, "shortest_distance_across_A": 2.04, "interface_dipole_eV": -0.2, "alignment": "staggered (type II), with the lower conduction edge in In₄Sn₃O₁₂ and the higher valence edge in HfO₂"}, "standard_errors": {"valence_offset_eV": 0.05, "conduction_offset_eV": 0.05, "interface_dipole_eV": 0.11, "shortest_distance_across_A": 0.01}, "definitions": {"valence_offset_eV": "The film's valence edge less the substrate's.", "conduction_offset_eV": "The film's conduction edge less the substrate's.", "work_of_separation_J_per_m2": "The energy to part the interface into two relaxed slabs, with the film still strained.", "shortest_distance_across_A": "The shortest distance between an atom of the substrate and one of the film.", "interface_dipole_eV": "How far joining raises the film's levels against the substrate's, from where a common vacuum level puts them.", "standard_errors": "Rough allowances for tied endings, a field in a slab, charge in r²SCAN's bands or a semimetal's gap on the k-mesh. They aren't statistical, and leave out the method's own error."}, "search": ["the learned potential PET-MAD, with D3's dispersion, relaxed 32 placings of 2 pairs of endings, and has a work of separation of 2.25 J/m² for this one", "HfO₂ ends, before relaxing and in one cell of its face, in O, Hf at 0.7 Å, O at 1.5 Å, O at 2.9 Å", "In₄Sn₃O₁₂ ends, before relaxing and in one cell of its face, in O₄, O₂ at 0.6 Å, InSn₃ at 0.9 Å, In₃O at 1.2 Å"], "other_endings": ["in the same DFT with In₄Sn₃O₁₂ ending in O₂, O₃ at 0.4 Å, In₃O at 0.9 Å, InSn₃ at 1.2 Å, which ranks 0.01 J/m² behind: valence offset −0.66 eV, conduction offset −3.31 eV, dipole −0.41 eV and work of separation 2.35 J/m², with a bare ionisation energy of 8.11 eV for In₄Sn₃O₁₂ and Sn–O nearest across (its joined cell's furthest atom, of O, moved 0.52 Å)", "another pair of endings ties with the first, in this ranking or in the potential's alone, so its values could have come first"], "bonding": "shortest distance across 2.04 Å (Sn–O, the film's atom first); contacts within 1.17 times their covalent radii and 0.7 Å of both atoms' shortest: Sn–O 3.9 per nm² at 2.04–2.10 Å, O–Hf 7.8 per nm² at 2.08–2.69 Å, In–O 2.6 per nm² at 2.15 Å", "structure": {"cell_A": [[0.0, 6.17, 0.0], [-12.468, -3.085, 0.0], [0.0, 0.0, 57.6]], "symbols": "O Hf O O Hf O O Hf O O Hf O O Hf O O Hf O O Hf O O Hf O O Hf O O Hf O O Hf O O Hf O O Hf O O Hf O O Hf O O Hf O O Hf O O Hf O O Hf O O Hf O O Hf O O Hf O O Hf O O Hf O O Hf O O Hf O O Hf O O Hf O O Hf O O Hf O O Hf O O Hf O O Hf O O Hf O O Hf O O Hf O O Hf O O Hf O O Hf O O Hf O O Hf O O Hf O O Hf O O Hf O O Hf O O Hf O O Hf O O Hf O O Hf O O O O O O O In Sn Sn Sn In In In O O O O O O O O O O O O In In In Sn Sn Sn In O O O O O O O O O O O O In Sn Sn Sn In In In O O O O O O O O O O O O In In In Sn Sn Sn In O O O O O O O O O O O O In Sn Sn Sn In In In O O O O O O O O O O O O In In In Sn Sn Sn In O O O O O O O O O O O O In Sn Sn Sn In In In O O O O O O O O O O O O In In In Sn Sn Sn In O O O O O O", "substrate_atoms": 147, "positions_from_the_learned_potential_A": [[-10.69, 2.06, 7.2], [-10.69, -0.01, 8.0], [-8.9, 1.03, 8.73], [-10.69, -0.0, 10.14], [-8.91, 1.03, 10.88], [-10.69, 2.06, 11.61], [-8.91, 1.03, 13.07], [-10.69, 2.06, 13.8], [-10.69, 0.0, 14.53], [-10.69, 2.06, 15.98], [-10.69, -0.0, 16.71], [-8.91, 1.03, 17.44], [-10.69, -0.0, 18.89], [-8.91, 1.03, 19.62], [-10.69, 2.06, 20.34], [-8.89, 0.99, 21.72], [-10.65, 2.1, 22.49], [-10.58, 0.21, 23.38], [-10.53, 2.26, 24.98], [-10.68, 0.12, 25.44], [-8.77, 0.83, 26.39], [-7.12, 2.06, 7.2], [-7.13, -0.01, 8.0], [-5.34, 1.03, 8.73], [-7.12, -0.0, 10.14], [-5.35, 1.03, 10.88], [-7.12, 2.06, 11.61], [-5.34, 1.03, 13.07], [-7.12, 2.06, 13.8], [-7.12, 0.0, 14.53], [-7.12, 2.06, 15.98], [-7.12, 0.0, 16.71], [-5.34, 1.03, 17.44], [-7.12, 0.0, 18.89], [-5.34, 1.03, 19.62], [-7.12, 2.06, 20.34], [-5.34, 1.03, 21.81], [-7.17, 2.12, 22.53], [-7.17, 0.11, 23.29], [-7.25, 2.22, 24.78], [-7.15, 0.03, 25.33], [-5.67, 1.02, 26.39], [-8.9, -1.03, 7.2], [-8.91, 3.08, 8.0], [-7.12, 4.11, 8.73], [-8.91, 3.08, 10.14], [-7.13, 4.11, 10.88], [-8.91, -1.03, 11.61], [-7.12, 4.11, 13.07], [-8.91, -1.03, 13.8], [-8.91, 3.09, 14.53], [-8.91, -1.03, 15.98], [-8.91, 3.09, 16.71], [-7.12, 4.11, 17.44], [-8.91, 3.09, 18.89], [-7.12, 4.11, 19.62], [-8.91, -1.03, 20.34], [-7.11, 4.19, 21.81], [-8.91, -1.02, 22.52], [-8.94, 3.07, 23.07], [-8.87, -1.15, 24.68], [-8.89, 3.2, 25.72], [-7.13, 4.31, 26.45], [-3.56, 2.06, 7.2], [-3.57, -0.01, 8.0], [-1.78, 1.03, 8.73], [-3.56, -0.0, 10.14], [-1.79, 1.03, 10.88], [-3.56, 2.06, 11.61], [-1.78, 1.03, 13.07], [-3.56, 2.06, 13.8], [-3.56, 0.0, 14.53], [-3.56, 2.06, 15.98], [-3.56, 0.0, 16.71], [-1.78, 1.03, 17.44], [-3.56, 0.0, 18.89], [-1.78, 1.03, 19.62], [-3.56, 2.06, 20.34], [-1.75, 1.07, 21.86], [-3.62, 2.04, 22.58], [-3.53, -0.08, 23.18], [-3.79, 1.85, 24.74], [-3.53, -0.07, 25.44], [-1.65, 1.19, 26.22], [-5.34, -1.03, 7.2], [-5.35, 3.08, 8.0], [-3.56, 4.11, 8.73], [-5.34, 3.08, 10.14], [-3.57, 4.11, 10.88], [-5.34, -1.03, 11.61], [-3.56, 4.11, 13.07], [-5.34, -1.03, 13.8], [-5.34, 3.09, 14.53], [-5.34, -1.03, 15.98], [-5.34, 3.09, 16.71], [-3.56, 4.11, 17.44], [-5.34, 3.09, 18.89], [-3.56, 4.11, 19.62], [-5.34, -1.03, 20.34], [-3.57, 4.05, 21.79], [-5.29, -1.04, 22.52], [-5.37, 3.11, 23.29], [-5.41, -0.96, 24.71], [-5.35, 3.09, 25.52], [-3.56, 4.05, 25.77], [-12.47, -1.03, 7.2], [-0.0, 6.16, 8.0], [-10.69, -2.06, 8.73], [-12.47, 3.08, 10.14], [-10.69, -2.06, 10.88], [-0.0, 2.06, 11.61], [-10.69, -2.06, 13.07], [0.0, 2.06, 13.8], [-0.0, 0.0, 14.53], [0.0, 2.06, 15.98], [-0.0, 0.0, 16.71], [-10.69, -2.06, 17.44], [-0.0, 0.0, 18.89], [-10.69, -2.06, 19.62], [0.0, 2.06, 20.34], [-10.73, -1.92, 21.83], [-0.04, 2.05, 22.55], [-12.39, 2.94, 23.24], [-12.3, -1.14, 24.61], [-12.42, -3.04, 25.53], [-10.64, -1.7, 26.4], [-1.78, 5.14, 7.2], [-1.78, 3.08, 8.0], [-12.47, 1.03, 8.73], [-1.78, 3.08, 10.14], [-0.01, 4.11, 10.88], [-1.78, 5.14, 11.61], [-0.0, 4.11, 13.07], [-1.78, 5.14, 13.8], [-1.78, 3.09, 14.53], [-1.78, 5.14, 15.98], [-1.78, 3.09, 16.71], [-0.0, 4.11, 17.44], [-1.78, 3.09, 18.89], [0.0, 4.11, 19.62], [-1.78, 5.14, 20.34], [-0.02, 4.02, 21.79], [-1.74, 5.12, 22.58], [-1.84, 3.13, 23.41], [-1.72, 5.35, 24.77], [-1.75, 3.14, 25.55], [-12.45, 0.97, 25.99], [-1.92, 3.05, 50.4], [-3.57, -0.03, 50.19], [-0.37, 0.07, 49.96], [-5.62, 3.26, 50.13], [-8.61, 3.34, 49.88], [-7.23, 0.01, 49.9], [-3.71, 2.09, 49.6], [-0.47, 2.03, 49.36], [-7.08, 2.06, 49.36], [-8.96, -0.92, 49.32], [-5.24, -0.94, 49.31], [-10.95, 2.46, 49.24], [-1.96, 5.01, 49.32], [-10.88, -1.52, 49.5], [-9.44, 1.03, 48.87], [-12.43, 0.8, 48.7], [-5.33, 1.18, 48.53], [-2.12, 1.49, 48.28], [-3.62, 3.99, 48.31], [-7.4, 2.31, 47.37], [-8.94, -1.2, 47.31], [-5.73, -1.1, 47.14], [-10.92, 2.48, 47.07], [-1.62, 5.3, 46.98], [-12.41, -1.29, 46.82], [-9.07, 1.25, 46.63], [-0.06, 3.99, 46.53], [-5.7, 1.0, 46.43], [-1.89, 1.04, 46.34], [-3.79, 4.35, 46.31], [-10.56, -1.89, 46.19], [-7.23, 4.13, 46.09], [-3.76, 0.25, 45.97], [-2.29, 3.0, 45.8], [-5.28, 2.91, 45.61], [-10.51, 0.13, 45.57], [-7.51, 0.32, 45.44], [-8.98, 3.14, 45.35], [-0.17, 4.24, 44.41], [-1.64, 0.87, 44.32], [-11.13, -2.01, 44.2], [-3.84, 4.44, 44.14], [-6.8, 4.34, 43.93], [-5.4, 0.91, 43.73], [-1.89, 3.22, 43.64], [-11.04, 0.0, 43.53], [-5.3, 2.99, 43.48], [-7.26, 0.1, 43.4], [-3.44, 0.16, 43.3], [-9.14, 3.36, 43.26], [-0.1, 6.1, 43.14], [-9.15, -0.65, 43.07], [-7.59, 2.01, 42.8], [-10.66, 1.83, 42.74], [-3.42, 2.24, 42.65], [-0.22, 2.46, 42.43], [-1.82, 5.06, 42.33], [-5.5, 3.3, 41.47], [-7.1, -0.25, 41.37], [-3.9, -0.05, 41.15], [-9.13, 3.45, 41.06], [-12.21, -2.9, 41.0], [-10.64, -0.24, 40.72], [-7.22, 2.26, 40.65], [-10.66, 1.92, 40.54], [-3.89, 2.04, 40.5], [-0.06, 2.1, 40.39], [-2.02, 5.37, 40.32], [-8.75, -0.89, 40.27], [-5.43, -1.02, 40.16], [-1.92, 1.29, 40.07], [-0.52, 4.02, 39.87], [-3.48, 3.93, 39.66], [-8.66, 1.12, 39.6], [-5.68, 1.33, 39.48], [-7.16, 4.13, 39.39], [-10.82, 2.16, 38.44], [-12.29, -1.21, 38.36], [-9.31, -1.0, 38.24], [-2.03, 5.45, 38.18], [-4.99, -0.82, 37.97], [-3.58, 1.92, 37.77], [-0.08, 4.23, 37.68], [-9.22, 1.01, 37.57], [-3.48, 4.0, 37.52], [-5.45, 1.11, 37.44], [-1.62, 1.17, 37.34], [-7.32, -1.8, 37.3], [-10.75, -2.14, 37.18], [-7.34, 0.36, 37.11], [-5.77, 3.02, 36.84], [-8.85, 2.84, 36.77], [-1.61, 3.25, 36.69], [-10.88, 0.38, 36.47], [-0.0, 6.07, 36.37], [-3.69, 4.31, 35.51], [-5.28, 0.75, 35.4], [-2.09, 0.96, 35.19], [-7.32, -1.71, 35.1], [-10.39, -1.89, 35.03], [-8.82, 0.77, 34.76], [-5.41, 3.27, 34.69], [-8.84, 2.93, 34.58], [-2.07, 3.05, 34.53], [-10.71, 0.02, 34.43], [-0.21, 0.21, 34.36], [-6.94, 0.12, 34.31], [-3.62, -0.01, 34.2], [-0.11, 2.3, 34.11], [-11.18, 1.95, 33.91], [-1.67, 4.94, 33.7], [-6.85, 2.13, 33.64], [-3.87, 2.34, 33.52], [-5.34, -1.03, 33.43], [-8.99, 3.17, 32.49], [-10.47, -0.2, 32.39], [-7.49, 0.01, 32.26], [-0.21, 0.3, 32.23], [-3.18, 0.2, 32.02], [-1.77, 2.95, 31.79], [-10.72, 2.15, 31.75], [-7.41, 2.03, 31.61], [-1.67, 5.03, 31.58], [-3.64, 2.14, 31.49], [-12.28, -0.89, 31.41], [-5.5, -0.79, 31.34], [-8.92, -1.14, 31.23], [-5.53, 1.38, 31.12], [-3.96, 4.04, 30.86], [-7.05, 3.85, 30.77], [-12.26, 1.21, 30.76], [-9.07, 1.37, 30.51], [-10.59, -2.22, 30.41], [-1.87, 5.39, 29.58], [-3.47, 1.78, 29.46], [-0.17, 2.03, 29.28], [-5.54, -0.69, 29.15], [-8.65, -0.9, 29.01], [-7.03, 1.78, 28.8], [-3.58, 4.28, 28.71], [-7.01, 3.95, 28.57], [-0.22, 4.17, 28.62], [-8.91, 1.06, 28.49], [-10.79, -1.81, 28.45], [-5.13, 1.14, 28.39], [-1.78, 1.06, 28.37], [-10.78, 0.33, 28.09], [-9.25, 2.97, 27.83], [-12.27, 2.99, 27.71], [-5.06, 3.13, 27.71], [-1.94, 3.37, 27.68], [-3.55, -0.02, 27.51]], "relaxed_positions_A": [[-10.69, 2.06, 7.2], [-10.69, -0.01, 8.0], [-8.9, 1.03, 8.73], [-10.69, -0.0, 10.14], [-8.91, 1.03, 10.88], [-10.69, 2.06, 11.61], [-8.91, 1.03, 13.07], [-10.69, 2.06, 13.8], [-10.69, 0.0, 14.53], [-10.69, 2.06, 15.98], [-10.69, 0.0, 16.71], [-8.91, 1.03, 17.44], [-10.69, 0.0, 18.89], [-8.91, 1.03, 19.62], [-10.69, 2.06, 20.34], [-8.89, 0.99, 21.73], [-10.65, 2.1, 22.49], [-10.6, 0.21, 23.38], [-10.54, 2.25, 25.0], [-10.68, 0.12, 25.43], [-8.77, 0.82, 26.4], [-7.12, 2.06, 7.2], [-7.13, -0.01, 8.0], [-5.34, 1.03, 8.73], [-7.12, -0.0, 10.14], [-5.35, 1.03, 10.88], [-7.12, 2.06, 11.61], [-5.34, 1.03, 13.07], [-7.12, 2.06, 13.8], [-7.12, 0.0, 14.53], [-7.12, 2.06, 15.98], [-7.12, 0.0, 16.71], [-5.34, 1.03, 17.44], [-7.12, 0.0, 18.89], [-5.34, 1.03, 19.62], [-7.12, 2.06, 20.34], [-5.34, 1.03, 21.82], [-7.17, 2.11, 22.53], [-7.17, 0.11, 23.28], [-7.24, 2.21, 24.77], [-7.15, 0.03, 25.33], [-5.68, 1.02, 26.39], [-8.9, -1.03, 7.2], [-8.91, 3.08, 8.0], [-7.12, 4.11, 8.73], [-8.91, 3.08, 10.14], [-7.13, 4.11, 10.88], [-8.91, -1.03, 11.61], [-7.12, 4.11, 13.07], [-8.91, -1.03, 13.8], [-8.91, 3.09, 14.53], [-8.91, -1.03, 15.98], [-8.91, 3.09, 16.71], [-7.12, 4.11, 17.44], [-8.91, 3.09, 18.89], [-7.12, 4.11, 19.62], [-8.91, -1.03, 20.34], [-7.11, 4.18, 21.82], [-8.91, -1.02, 22.52], [-8.94, 3.06, 23.1], [-8.88, -1.14, 24.68], [-8.88, 3.21, 25.7], [-7.14, 4.3, 26.45], [-3.56, 2.06, 7.2], [-3.57, -0.01, 8.0], [-1.78, 1.03, 8.73], [-3.56, -0.0, 10.14], [-1.79, 1.03, 10.88], [-3.56, 2.06, 11.61], [-1.78, 1.03, 13.07], [-3.56, 2.06, 13.8], [-3.56, 0.0, 14.53], [-3.56, 2.06, 15.98], [-3.56, 0.0, 16.71], [-1.78, 1.03, 17.44], [-3.56, 0.0, 18.89], [-1.78, 1.03, 19.62], [-3.56, 2.06, 20.34], [-1.75, 1.06, 21.87], [-3.61, 2.04, 22.58], [-3.53, -0.09, 23.19], [-3.79, 1.84, 24.74], [-3.53, -0.08, 25.43], [-1.65, 1.18, 26.22], [-5.34, -1.03, 7.2], [-5.35, 3.08, 8.0], [-3.56, 4.11, 8.73], [-5.34, 3.08, 10.14], [-3.57, 4.11, 10.88], [-5.34, -1.03, 11.61], [-3.56, 4.11, 13.07], [-5.34, -1.03, 13.8], [-5.34, 3.09, 14.53], [-5.34, -1.03, 15.98], [-5.34, 3.09, 16.71], [-3.56, 4.11, 17.44], [-5.34, 3.09, 18.89], [-3.56, 4.11, 19.62], [-5.34, -1.03, 20.34], [-3.57, 4.05, 21.79], [-5.3, -1.04, 22.52], [-5.36, 3.11, 23.29], [-5.42, -0.97, 24.72], [-5.34, 3.09, 25.51], [-3.56, 4.05, 25.78], [-12.47, -1.03, 7.2], [-0.0, 6.16, 8.0], [-10.69, -2.06, 8.73], [-12.47, 3.08, 10.14], [-10.69, -2.06, 10.88], [-0.0, 2.06, 11.61], [-10.69, -2.06, 13.07], [0.0, 2.06, 13.8], [0.0, 0.0, 14.53], [0.0, 2.06, 15.98], [0.0, 0.0, 16.71], [-10.69, -2.06, 17.44], [0.0, 0.0, 18.89], [-10.69, -2.06, 19.62], [0.0, 2.06, 20.34], [-10.72, -1.93, 21.84], [-0.03, 2.05, 22.55], [-12.39, 2.94, 23.25], [-12.3, -1.14, 24.62], [-12.42, -3.05, 25.53], [-10.63, -1.7, 26.41], [-1.78, 5.14, 7.2], [-1.78, 3.08, 8.0], [-12.47, 1.03, 8.73], [-1.78, 3.08, 10.14], [-0.01, 4.11, 10.88], [-1.78, 5.14, 11.61], [0.0, 4.11, 13.07], [-1.78, 5.14, 13.8], [-1.78, 3.09, 14.53], [-1.78, 5.14, 15.98], [-1.78, 3.09, 16.71], [0.0, 4.11, 17.44], [-1.78, 3.09, 18.89], [0.0, 4.11, 19.62], [-1.78, 5.14, 20.34], [-0.02, 4.02, 21.79], [-1.74, 5.12, 22.57], [-1.84, 3.12, 23.41], [-1.72, 5.34, 24.78], [-1.76, 3.13, 25.55], [-12.45, 0.96, 26.02], [-1.92, 3.05, 50.39], [-3.57, -0.03, 50.19], [-0.37, 0.07, 49.95], [-5.62, 3.26, 50.12], [-8.61, 3.34, 49.88], [-7.24, 0.01, 49.9], [-3.72, 2.1, 49.59], [-0.47, 2.03, 49.35], [-7.08, 2.06, 49.35], [-8.97, -0.91, 49.31], [-5.25, -0.93, 49.31], [-10.95, 2.46, 49.23], [-1.96, 5.01, 49.31], [-10.88, -1.51, 49.49], [-9.44, 1.03, 48.86], [-12.43, 0.8, 48.69], [-5.33, 1.18, 48.52], [-2.12, 1.49, 48.27], [-3.62, 4.0, 48.31], [-7.4, 2.31, 47.36], [-8.94, -1.19, 47.3], [-5.73, -1.09, 47.13], [-10.92, 2.48, 47.07], [-1.62, 5.31, 46.97], [-12.41, -1.29, 46.82], [-9.07, 1.25, 46.62], [-0.06, 3.99, 46.52], [-5.7, 1.0, 46.42], [-1.89, 1.04, 46.34], [-3.79, 4.35, 46.31], [-10.56, -1.89, 46.18], [-7.23, 4.13, 46.09], [-3.76, 0.25, 45.96], [-2.29, 3.0, 45.79], [-5.28, 2.91, 45.61], [-10.51, 0.13, 45.57], [-7.51, 0.32, 45.44], [-8.98, 3.14, 45.34], [-0.17, 4.24, 44.4], [-1.64, 0.87, 44.31], [-11.13, -2.01, 44.19], [-3.84, 4.44, 44.14], [-6.8, 4.35, 43.92], [-5.4, 0.91, 43.72], [-1.89, 3.22, 43.63], [-11.04, 0.01, 43.52], [-5.3, 3.0, 43.48], [-7.26, 0.11, 43.4], [-3.44, 0.16, 43.3], [-9.14, 3.36, 43.25], [-0.1, 6.1, 43.14], [-9.16, -0.65, 43.07], [-7.59, 2.01, 42.79], [-10.66, 1.84, 42.73], [-3.42, 2.25, 42.64], [-0.23, 2.46, 42.43], [-1.82, 5.06, 42.32], [-5.51, 3.3, 41.46], [-7.1, -0.25, 41.36], [-3.9, -0.04, 41.14], [-9.13, 3.45, 41.05], [-12.21, -2.9, 40.99], [-10.64, -0.23, 40.72], [-7.23, 2.27, 40.65], [-10.66, 1.93, 40.53], [-3.89, 2.04, 40.49], [-0.06, 2.1, 40.39], [-2.02, 5.38, 40.31], [-8.75, -0.89, 40.26], [-5.43, -1.02, 40.15], [-1.92, 1.29, 40.06], [-0.52, 4.03, 39.86], [-3.48, 3.93, 39.65], [-8.66, 1.13, 39.59], [-5.69, 1.33, 39.47], [-7.16, 4.13, 39.38], [-10.82, 2.16, 38.44], [-12.29, -1.21, 38.35], [-9.31, -1.0, 38.23], [-2.03, 5.45, 38.17], [-4.99, -0.81, 37.96], [-3.58, 1.92, 37.76], [-0.08, 4.23, 37.67], [-9.22, 1.01, 37.56], [-3.49, 4.01, 37.51], [-5.45, 1.12, 37.44], [-1.62, 1.17, 37.33], [-7.32, -1.8, 37.29], [-10.75, -2.14, 37.18], [-7.34, 0.36, 37.1], [-5.77, 3.02, 36.83], [-8.85, 2.85, 36.77], [-1.61, 3.26, 36.68], [-10.88, 0.38, 36.46], [-0.0, 6.07, 36.36], [-3.69, 4.31, 35.5], [-5.28, 0.76, 35.4], [-2.09, 0.97, 35.18], [-7.32, -1.71, 35.09], [-10.39, -1.89, 35.03], [-8.82, 0.78, 34.76], [-5.41, 3.28, 34.68], [-8.84, 2.94, 34.57], [-2.07, 3.05, 34.53], [-10.71, 0.02, 34.43], [-0.21, 0.22, 34.35], [-6.94, 0.12, 34.3], [-3.62, -0.01, 34.19], [-0.11, 2.3, 34.1], [-11.18, 1.95, 33.9], [-1.67, 4.94, 33.69], [-6.85, 2.14, 33.63], [-3.87, 2.34, 33.51], [-5.35, -1.03, 33.42], [-8.99, 3.17, 32.48], [-10.47, -0.21, 32.39], [-7.5, 0.01, 32.27], [-0.22, 0.31, 32.23], [-3.17, 0.2, 32.02], [-1.77, 2.94, 31.8], [-10.72, 2.16, 31.74], [-7.41, 2.03, 31.6], [-1.68, 5.03, 31.57], [-3.64, 2.14, 31.49], [-12.27, -0.89, 31.4], [-5.5, -0.79, 31.33], [-8.92, -1.14, 31.22], [-5.53, 1.39, 31.15], [-3.95, 4.05, 30.86], [-7.04, 3.85, 30.78], [-12.27, 1.21, 30.76], [-9.07, 1.37, 30.52], [-10.59, -2.22, 30.41], [-1.87, 5.4, 29.57], [-3.48, 1.76, 29.47], [-0.18, 2.02, 29.29], [-5.54, -0.69, 29.16], [-8.63, -0.9, 29.02], [-7.03, 1.77, 28.83], [-3.58, 4.28, 28.7], [-7.01, 3.95, 28.57], [-0.22, 4.17, 28.61], [-8.91, 1.06, 28.49], [-10.79, -1.81, 28.44], [-5.13, 1.14, 28.38], [-1.78, 1.07, 28.37], [-10.77, 0.32, 28.12], [-9.25, 2.97, 27.83], [-12.26, 2.99, 27.72], [-5.06, 3.13, 27.71], [-1.95, 3.36, 27.69], [-3.55, -0.02, 27.51]], "largest_force_eV_per_A": 0.063}, "run_times": ["structure search with the learned potential PET-MAD and D3 (299 atoms): 1,171 s on 16 vCPUs (AMD EPYC).", "r²SCAN+rVV10 potentials and edges of a bulk crystal in our DFT code, 2 runs (3 to 38 atoms): 7 to 14 s each on 16 vCPUs (AMD EPYC, Intel Xeon).", "HSE06 band edges of a bulk crystal in our DFT code (3 atoms): 8 s on 16 vCPUs (Intel Xeon).", "HSE06 band edges of a bulk crystal in our DFT code (38 atoms): 17 s on 60 vCPUs (AMD EPYC).", "r²SCAN+rVV10 relaxation of a slab in our DFT code, 2 runs (299 atoms): 1,025 to 1,344 s each on 60 vCPUs (AMD EPYC, Intel Xeon).", "r²SCAN+rVV10 single point of a slab in our DFT code, 2 runs (299 atoms): 465 to 491 s each on 60 vCPUs (Intel Xeon).", "r²SCAN+rVV10 relaxation of a slab in our DFT code, 3 runs (147 to 152 atoms): 173 to 358 s each on 16 vCPUs (AMD EPYC, Intel Xeon).", "r²SCAN+rVV10 single point of a slab in our DFT code, 3 runs (147 to 152 atoms): 84 to 176 s each on 16 vCPUs (AMD EPYC)."]}